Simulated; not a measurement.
{"formula": "Y5Ni3", "space_group": "P6_3/mcm", "property": "plasma frequency and Fermi velocity", "method": {"name": "r²SCAN", "program": "The DFT code and BoltzTraP2 26.3.1", "known_error": "In our tests on 28 metals, its plasma frequencies missed the measured ones by 13% in the median and were mostly too high, most of all in the magnets Fe and FeSn, at 1.7 and 2.6 times the measured."}, "notes": ["BoltzTraP2 interpolated the bands from 780 irreducible k-points. The sums over the Fermi surface are at 300 K, without spin–orbit coupling. The plasma frequency is Drude's, unscreened. All electrons are taken to have one mean free path λ, which isn't calculated. Correlations that make electrons heavier are left out."], "structure": {"cell": {"a": 8.194, "c": 6.214}, "sites": [["Y", "4d", "1/3", "2/3", 0], ["Y", "6g", 0.2486, 0, 0.25], ["Ni", "6g", 0.6016, 0, 0.25]], "relaxed_in": "r²SCAN", "starting_structure": "a guess, made by putting other elements into another crystal's structure, and relaxing or resizing it with learned potentials"}, "values": {"plasma_frequency_eV": 2.49, "rms_fermi_velocity_1e5_m_per_s": 2.38, "resistivity_times_mean_free_path_1e-16_ohm_m2": 19.8, "lowest_plasma_frequency_eV": 2.13, "highest_plasma_frequency_eV": 3.08, "resistivity_times_mean_free_path_along_best_axis_1e-16_ohm_m2": 13.0, "resistivity_times_mean_free_path_along_worst_axis_1e-16_ohm_m2": 26.9}, "ground_state": {"method": "r²SCAN", "program": "dft", "energy_above_hull_meV_per_atom": 87, "magnetic_order": "none"}, "notes_on_the_results": {"notes": ["The plasma frequency is 2.13 eV in the ab plane and 3.08 along c, with a root mean square of 2.49. On their own k-mesh, these sums have 0.95 states per eV and atom at the Fermi level.", "The resistivity times λ is 26.9 × 10⁻¹⁶ Ω m² in the ab plane and 13.0 along c, with a harmonic mean of 19.8."]}, "run_times": {"this_property": ["r²SCAN single point with band energies, 9 runs (16 atoms, 175 k-points): from 14 s (bands at 60 k-points) to 63 s (bands at 780 k-points) on 16 vCPUs, summing to 4.5 min.", "BoltzTraP2, band interpolation and Boltzmann transport, 5 runs (16 atoms, 12 bands): from 4 s (35 irreducible k-points) to 10 s (780 irreducible k-points) on 4 vCPUs (AMD EPYC), summing to 28 s.", "Together these used 74 vCPU-minutes."]}}